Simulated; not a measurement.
{"property": "segregation of a dopant, solute or vacancy to a planar fault", "host": "Ge", "host_structure": "diamond-cubic", "fault": "intrinsic stacking fault on (1 1 1)", "guest": "interstitial Pt, neutral", "series": ["Interstitials at the intrinsic stacking fault on (1 1 1) in diamond-cubic Ge"], "definition": "A segregation energy is that of the cell with the guest at a site, less that with it at the reference, 11.5 Å from the fault's middle. A negative one means that the fault binds the guest. The record is for this charge alone, which needn't be the stable one.", "method": "r²SCAN in VASP 6.6.1, with plane waves and PAW, in a fixed periodic cell of 192 sites, in which the faults lie 26 Å apart and the guest 13.9 Å from its images. The learned potential PET-MAD, which knows no charge, relaxed 16 starts, in the empty spheres and bonds near the fault and far from it. r²SCAN relaxed every atom from 9 starts, among them the potential's lowest forms, shaken and without symmetry. It took the PAW files Ge and Pt, and our own optimiser moved the atoms. Any Bader charges are critic2's, on VASP's grid, and any moments are within the PAW spheres. The plane waves had a cutoff of 350 eV, with Gaussian smearing of 0.01 eV, and energies are taken to zero width. The k-mesh was 2×2×1, shifted off Γ. Each final structure was run with and without spin, unless it had closed shells and a gap of over 0.4 eV, and the lower state kept. HSE06 and PBEsol repeated the main sites as single points on r²SCAN's structures, at 350 and 350 eV. The structures were scaled by 1.004 for PBEsol, which brings the pure host to that functional's own volume. HSE06 began from r²SCAN's spin, at the one k-point (¼, ¼, ¼) and with a coarser grid for the orbitals, and its energies add r²SCAN's change from those to its own mesh and grid. There is no spin–orbit coupling, and no vibration or temperature. Neighbours are listed out to 3.00 Å, or to 1.22 times the nearest one's distance if that is more. The clean fault's and the perfect crystal's values are from smaller cells, with their own meshes and cutoffs.", "known_errors": "No segregation energy has been checked against a measurement. Wider or longer cells moved ten guests' energies by 0.003 eV (3%) on average, and at most by 0.019. A search with about three times the starts, and harder shakes, changed one of 32 cases drawn at random by over 0.01 eV: an interstitial H, by 0.08. None of those guests had a lone pair. Any checks and tests that are quoted were made in another program, our DFT code, on like cells. On 33 cases in semiconductors, the two programs' segregation energies differed on average by 0.005 eV (2%) in r²SCAN and 0.004 (2%) in HSE06, and at most by 0.04 of 1.5 eV.", "segregation_energy_on_the_lowest_site_found_in_the_fault's_own_layers_eV": {"r2SCAN": -0.356, "HSE06": -0.313, "PBEsol": -0.315}, "agreement": "The methods agree on the sign. They span 0.043, or 13% of their mean size.", "sites": [{"height_ang": 0.0, "segregation_energy_eV": {"r2SCAN": -0.356, "HSE06": -0.313, "PBEsol": -0.315}, "r2SCAN": {"neighbours_ang": "1 Ge at 2.492, 5 Ge at 2.499", "bader_charge_e": -0.7, "gap_on_a_mesh_that_misses_the_band_edges_eV": 0.63}}, {"height_ang": -1.64, "segregation_energy_eV": {"r2SCAN": -0.129}, "r2SCAN": {"neighbours_ang": "1 Ge at 2.446, 1 Ge at 2.455, 2 Ge at 2.492, 2 Ge at 2.508", "bader_charge_e": -0.7, "gap_on_a_mesh_that_misses_the_band_edges_eV": 0.67}}, {"height_ang": 1.65, "segregation_energy_eV": {"r2SCAN": 0.523}, "r2SCAN": {"neighbours_ang": "1 Ge at 2.610, 1 Ge at 2.618, 2 Ge at 2.626, 2 Ge at 2.631, 2 Ge at 3.183", "bader_charge_e": -0.5, "gap_on_a_mesh_that_misses_the_band_edges_eV": 0.54}}, {"height_ang": 3.25, "segregation_energy_eV": {"r2SCAN": -0.154}, "r2SCAN": {"neighbours_ang": "1 Ge at 2.484, 5 Ge at 2.500", "bader_charge_e": -0.7, "gap_on_a_mesh_that_misses_the_band_edges_eV": 0.67}}, {"height_ang": -11.5, "role": "the reference", "stands_at_eV": 0.0, "r2SCAN": {"neighbours_ang": "3 Ge at 2.496, 3 Ge at 2.501", "bader_charge_e": -0.7, "gap_on_a_mesh_that_misses_the_band_edges_eV": 0.79}}, {"height_ang": -13.14, "segregation_energy_eV": {"r2SCAN": 0.013}, "r2SCAN": {"neighbours_ang": "2 Ge at 2.493, 4 Ge at 2.498", "bader_charge_e": -0.7, "gap_on_a_mesh_that_misses_the_band_edges_eV": 0.76}}], "relaxation_volume_at_the_reference_from_the_cell's_pressure_r2SCAN_ang3": 17.3, "clean_fault_r2SCAN": {"energy_mJ_per_m2": 77.3, "expansion_along_the_normal_ang": 0.038, "volume_for_each_site_ang3": 22.94}, "perfect_crystal_r2SCAN": {"space_group": "Fd-3m (227)", "unstrained_cell_to_which_the_indices_refer": {"a_ang": 5.68, "b_ang": 5.68, "c_ang": 5.68, "alpha": 90.0, "beta": 90.0, "gamma": 90.0}, "bulk_modulus_at_fixed_shape_and_sites_GPa": 73, "unstrained_gap_on_its_own_denser_mesh_eV": 0.37}, "structures_r2SCAN": {"about": "The atoms are those nearest the guest, in Å from it, with z along the fault's normal.", "cell_ang": [[12.049, -6.957, 0.0], [0.0, 13.913, 0.0], [0.0, 0.0, 26.272]], "at_a_height_of_0.0_ang": ["Pt 0.000 0.000 0.000", "Ge -2.123 -1.223 0.456", "Ge 0.009 -2.456 -0.455", "Ge 2.127 1.228 -0.455", "Ge -2.123 1.238 -0.455", "Ge -0.003 2.460 0.453", "Ge 2.129 -1.230 0.453", "Ge -2.033 -1.172 2.910", "Ge 0.004 -2.349 -2.909", "Ge -2.033 1.179 -2.908", "Ge 2.040 -1.172 2.907", "Ge 0.003 2.355 2.907", "Ge 2.039 1.178 -2.909", "Ge -1.995 -1.150 -3.710", "Ge 0.004 -2.303 3.710", "Ge -1.994 1.158 3.710", "Ge 2.000 -1.151 -3.711", "Ge 0.002 2.310 -3.711", "Ge 2.001 1.157 3.709"], "at_the_reference": ["Pt 0.000 0.000 0.000", "Ge 0.000 1.238 -2.166", "Ge -2.131 -0.003 -1.299", "Ge 2.132 -0.003 -1.300", "Ge -2.127 0.001 1.314", "Ge 2.129 0.001 1.312", "Ge 0.002 -1.236 2.177", "Ge 0.002 -3.421 -1.208", "Ge 0.002 3.421 1.219", "Ge -2.037 -2.325 -2.066", "Ge 2.039 -2.325 -2.066", "Ge 0.002 3.507 -1.250", "Ge -2.035 2.325 2.078", "Ge 2.039 2.324 2.078", "Ge 0.001 -3.506 1.261"]}, "run_times": ["r²SCAN relaxation of the perfect crystal, in VASP (2 atoms): 169 s on 16 vCPUs (AMD EPYC).", "r²SCAN relaxation of a fault, with single points of it and of the perfect crystal, in VASP (16 atoms): 243 s on 32 vCPUs (AMD EPYC).", "a search of a guest's sites and forms on the learned potential PET-MAD (192 atoms): 146 s on 16 vCPUs (AMD EPYC).", "r²SCAN runs of the wide cell without a guest, in VASP, 2 runs (192 atoms): 405 to 1,916 s each on 32 vCPUs (Intel Xeon).", "r²SCAN relaxation and single point of a guest at one site, in VASP, 9 runs (193 atoms): 1,373 to 7,405 s each on 32 vCPUs (AMD EPYC, Intel Xeon).", "HSE06 single points on r²SCAN's structures, in VASP, 2 runs (193 atoms): 2,506 to 3,694 s each on 32 vCPUs (AMD EPYC).", "PBEsol search for the perfect crystal's volume, in VASP (2 atoms): 15 s on 16 vCPUs (AMD EPYC).", "PBEsol single points on r²SCAN's structures, in VASP, 2 runs (193 atoms): 265 to 1,295 s each on 32 vCPUs (AMD EPYC)."]}